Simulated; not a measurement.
{"series": "Ordered monolayers: R–C≡CH → RCC* + ½ H₂; bare Co(0001); 3.81 molecules per nm²", "what_changes": "the tail", "about": "These values are gathered from the members' own records, and the series may have further members that aren't given here. A pair of members is compared in the methods that have both. The methods disagree on it if two put it in opposite orders, each by more than any stated margin, and it's otherwise too close to tell if one is within that margin. Signs are counted likewise. A percentage is null where the mean size is within the margin. Agreement between methods doesn't show that they're right.", "quantities": [{"quantity": "the energy of the equation, per molecule, in eV", "methods_and_checks": ["Plane-wave PAW DFT in VASP 6.6.1, at 0 K with no vibrations. rev-vdW-DF2 relaxed the structures, and r²SCAN+rVV10, optB88-vdW and BEEF-vdW are single points on those. These calculations missed our marks against measured monolayers, as their changes of work function are off by 69 to 87%, mostly too negative, and their energies are unchecked. A second, harder search of 55 random layers found a packing over 0.1 eV lower for 3 of them, by up to 0.3 eV (16%). It moved their changes of work function, which depend strongly on the packing, by about 0.14 eV (12%) on average, and by up to 1.6 eV."], "members": [{"member": "R = butyl", "rev-vdW-DF2": -2.32, "r²SCAN+rVV10": -2.25, "optB88-vdW": -2.24, "BEEF-vdW": -1.54}, {"member": "R = phenyl", "rev-vdW-DF2": -2.43, "r²SCAN+rVV10": -2.38, "optB88-vdW": -2.35, "BEEF-vdW": -1.6}, {"member": "R = octyl", "rev-vdW-DF2": -2.64, "r²SCAN+rVV10": -2.58, "optB88-vdW": -2.71, "BEEF-vdW": -1.75}, {"member": "R = 1H,1H,2H,2H-perfluorodecyl", "rev-vdW-DF2": -2.76, "r²SCAN+rVV10": -2.92, "optB88-vdW": -3.1, "BEEF-vdW": -2.16}, {"member": "R = dodecyl", "rev-vdW-DF2": -3.0, "r²SCAN+rVV10": -2.96, "optB88-vdW": -3.19, "BEEF-vdW": -2.04}, {"member": "R = octadecyl", "rev-vdW-DF2": -3.5, "r²SCAN+rVV10": -3.42, "optB88-vdW": -3.9, "BEEF-vdW": -2.53}], "agreement": {"margin": 0.1, "all methods": {"on_each_member's_sign": {"agree": 6, "disagree": 0}, "on_each_pair's_order": {"agree": 13, "disagree": 1, "too_close_to_tell": 1}}, "r²SCAN+rVV10 against rev-vdW-DF2": {"on_each_member's_sign": {"agree": 6, "disagree": 0}, "on_each_pair's_order": {"agree": 14, "disagree": 0, "too_close_to_tell": 1}, "mean_difference": 0.0233, "mean_absolute_difference_as_percent_of_the_mean_size": 2.8, "mean_absolute_difference_in_changes_between_members_as_percent_of_their_mean_size": 16.8}, "optB88-vdW against rev-vdW-DF2": {"on_each_member's_sign": {"agree": 6, "disagree": 0}, "on_each_pair's_order": {"agree": 14, "disagree": 0, "too_close_to_tell": 1}, "mean_difference": -0.14, "mean_absolute_difference_as_percent_of_the_mean_size": 7.0, "mean_absolute_difference_in_changes_between_members_as_percent_of_their_mean_size": 48.9}, "BEEF-vdW against rev-vdW-DF2": {"on_each_member's_sign": {"agree": 6, "disagree": 0}, "on_each_pair's_order": {"agree": 13, "disagree": 1, "too_close_to_tell": 1}, "mean_difference": 0.838, "mean_absolute_difference_as_percent_of_the_mean_size": 30.2, "mean_absolute_difference_in_changes_between_members_as_percent_of_their_mean_size": 31.7}}}, {"quantity": "the change of work function, in eV", "methods_and_checks": ["Plane-wave PAW DFT in VASP 6.6.1, at 0 K with no vibrations. rev-vdW-DF2 relaxed the structures, and r²SCAN+rVV10, optB88-vdW and BEEF-vdW are single points on those. These calculations missed our marks against measured monolayers, as their changes of work function are off by 69 to 87%, mostly too negative, and their energies are unchecked. A second, harder search of 55 random layers found a packing over 0.1 eV lower for 3 of them, by up to 0.3 eV (16%). It moved their changes of work function, which depend strongly on the packing, by about 0.14 eV (12%) on average, and by up to 1.6 eV."], "members": [{"member": "R = butyl", "rev-vdW-DF2": -1.17, "r²SCAN+rVV10": -1.23, "optB88-vdW": -1.12, "BEEF-vdW": -0.99}, {"member": "R = phenyl", "rev-vdW-DF2": -1.15, "r²SCAN+rVV10": -1.21, "optB88-vdW": -1.13, "BEEF-vdW": -0.96}, {"member": "R = octyl", "rev-vdW-DF2": -1.24, "r²SCAN+rVV10": -1.31, "optB88-vdW": -1.2, "BEEF-vdW": -1.07}, {"member": "R = 1H,1H,2H,2H-perfluorodecyl", "rev-vdW-DF2": 0.76, "r²SCAN+rVV10": 0.68, "optB88-vdW": 0.82, "BEEF-vdW": 0.96}, {"member": "R = dodecyl", "rev-vdW-DF2": -1.18, "r²SCAN+rVV10": -1.24, "optB88-vdW": -1.15, "BEEF-vdW": -1.01}, {"member": "R = octadecyl", "rev-vdW-DF2": -1.24, "r²SCAN+rVV10": -1.3, "optB88-vdW": -1.2, "BEEF-vdW": -1.06}], "agreement": {"margin": 0.3, "all methods": {"on_each_member's_sign": {"agree": 6, "disagree": 0}, "on_each_pair's_order": {"agree": 5, "disagree": 0, "too_close_to_tell": 10}}, "r²SCAN+rVV10 against rev-vdW-DF2": {"on_each_member's_sign": {"agree": 6, "disagree": 0}, "on_each_pair's_order": {"agree": 5, "disagree": 0, "too_close_to_tell": 10}, "mean_difference": -0.065, "mean_absolute_difference_as_percent_of_the_mean_size": 5.8, "mean_absolute_difference_in_changes_between_members_as_percent_of_their_mean_size": 1.3}, "optB88-vdW against rev-vdW-DF2": {"on_each_member's_sign": {"agree": 6, "disagree": 0}, "on_each_pair's_order": {"agree": 5, "disagree": 0, "too_close_to_tell": 10}, "mean_difference": 0.04, "mean_absolute_difference_as_percent_of_the_mean_size": 3.6, "mean_absolute_difference_in_changes_between_members_as_percent_of_their_mean_size": 2.5}, "BEEF-vdW against rev-vdW-DF2": {"on_each_member's_sign": {"agree": 6, "disagree": 0}, "on_each_pair's_order": {"agree": 5, "disagree": 0, "too_close_to_tell": 10}, "mean_difference": 0.182, "mean_absolute_difference_as_percent_of_the_mean_size": 16.2, "mean_absolute_difference_in_changes_between_members_as_percent_of_their_mean_size": 2.0}}}]}